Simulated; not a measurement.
{"series": "A film of polar (Pca2₁) HfO₂ (001), 8 cation planes thick, at the polar bulk's lattice, between Si-ended MoSi₂(001) electrodes, polarised upwards, with one O moved from the film's outermost layer into the electrode", "what_changes": "the defect's depth, from the bottom", "about": "These values are gathered from the members' own records, and the series may have further members that aren't given here. A pair of members is compared in the methods that have both. The methods disagree on it if two put it in opposite orders, each by more than any stated margin, and it's otherwise too close to tell if one is within that margin. Signs are counted likewise. A percentage is null where the mean size is within the margin. Agreement between methods doesn't show that they're right.", "quantities": [{"quantity": "the energy to make the defect, in eV", "methods_and_checks": ["Each is a shorted, periodic stack at 0 K, relaxed in r²SCAN+rVV10 in VASP from one domain, with interfaces that the learned potential PET-MAD proposed. The other methods are single points on that structure. The electrodes are strained onto the film, by amounts and in cells that can differ between members. An alloy is one ordered arrangement. A stack with an electrode of pure Fe, Co or Ni has collinear spin, and any other has no spin, even if it's magnetic. A defect can trade electrons with the electrodes, and a charged one is then a sheet of charge, which can cost more than a dilute one would. Against measurements of which electrode takes more oxygen from Hf₀.₅Zr₀.₅O₂, three of four pairs are in the right order, which just misses our mark. TiN rightly comes before RuO₂, Mo and Pt, but W wrongly comes after Pt, by 0.3 eV (9%). Faces of nearly the same energy can have very different barriers, and the search can miss a lower one. Between HfO₂, Hf₀.₅Zr₀.₅O₂ and ZrO₂ on one electrode, beyond the usual shift between those films, 30% of the barriers differed by over 0.25 eV (14% of their mean), and the worst by 2.5 eV, which can reverse the change on switching. So such a difference may come from the face that was found, and not from the film or electrode."], "members": [{"member": "at the bottom face", "note": "There is one in 52 Å², and the emptied site is -1.7 Å above the bottom cation plane and the atom is -5.0 Å above the bottom cation plane. It has doubts on a distorted electrode.", "r²SCAN+rVV10": 3.91, "PBEsol": 3.54, "LDA": 3.42, "RPBE": 3.63}, {"member": "at the top face", "note": "There is one in 52 Å², and the emptied site is 17.5 Å above the bottom cation plane and the atom is 21.8 Å above the bottom cation plane.", "r²SCAN+rVV10": 4.77, "PBEsol": 4.17, "LDA": 4.01, "RPBE": 4.44}], "agreement": {"margin": 0.05, "all methods": {"on_each_member's_sign": {"agree": 2, "disagree": 0}, "on_each_pair's_order": {"agree": 1, "disagree": 0}}, "PBEsol against r²SCAN+rVV10": {"on_each_member's_sign": {"agree": 2, "disagree": 0}, "on_each_pair's_order": {"agree": 1, "disagree": 0}, "mean_difference": -0.485, "mean_absolute_difference_as_percent_of_the_mean_size": 11.2, "mean_absolute_difference_in_changes_between_members_as_percent_of_their_mean_size": 26.7}, "LDA against r²SCAN+rVV10": {"on_each_member's_sign": {"agree": 2, "disagree": 0}, "on_each_pair's_order": {"agree": 1, "disagree": 0}, "mean_difference": -0.625, "mean_absolute_difference_as_percent_of_the_mean_size": 14.4, "mean_absolute_difference_in_changes_between_members_as_percent_of_their_mean_size": 31.4}, "RPBE against r²SCAN+rVV10": {"on_each_member's_sign": {"agree": 2, "disagree": 0}, "on_each_pair's_order": {"agree": 1, "disagree": 0}, "mean_difference": -0.305, "mean_absolute_difference_as_percent_of_the_mean_size": 7.0, "mean_absolute_difference_in_changes_between_members_as_percent_of_their_mean_size": 5.8}}}]}